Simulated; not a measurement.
{"material": "P6₃/mmc PtSn(10-10) on Fm-3m Rb₂Se(110)", "family": "metals on semiconductors and insulators", "design": {"substrate": "Rb2Se", "film": "PtSn", "fit": 1}, "method": "One abrupt interface between two stoichiometric slabs in vacuum, at 0 K, with the film strained to the substrate. Indices are on the axes of each space group's standard setting. Each crystal was relaxed beforehand in r²SCAN+rVV10 in VASP. The learned potential PET-MAD ranked its faces and endings, and with D3 chose the arrangement, and but for magnetic metals and some other magnets set the film's thinning and inner displacements and each slab's far face, which DFT holds as they are. r²SCAN+rVV10 in our DFT code (PAW, 480 eV, dipole correction) relaxed up to 6 Å on each side of the interface, and the same atoms of each slab alone, for up to three pairs of endings. The values are those of the pair with the highest work of separation less the cost of its two cuts, which is the potential's less what the bare slabs gain in DFT. Band edges are those of the unstrained bulk crystals in HSE06, plus any spin–orbit shift from r²SCAN in VASP, lined up by the atoms' potentials in each slab's middle, and followed to the interface along any field there.", "check_against_measurements": {"summary": "The barriers were compared with published measurements on 249 pairs, whatever face was measured and with a pair's two barriers related by its measured gap, and were 0.45 eV off for electrons and 0.53 for holes (root mean square), with the largest misses on wide gaps. Their differences between two substrates under one metal beat predicting none, though for electrons only narrowly without the gaps of over 5 eV, but those between two metals on one substrate didn't: they were 0.44 eV off against 0.38, though 70% of those measured at 0.2 eV or more had the right sign. The works were compared with those of 62 pairs, mostly from liquid drops on ceramics or glass and then raised by 28% (the median by which the solid metals' calculated surface energies exceed their liquids' measured surface tensions), and were 0.76 J/m² too high on average, most of all on nitrides, SiC and diamond, and their differences were worse than predicting none (1.04 against 0.54 J/m²). The dipole is unchecked. Where two metals' barriers were calculated to differ by 0.65 eV or more, the measured difference was typically a third of that, so a ranking of metals is the calculation's, and may not hold in real contacts. The 25 electron barriers that were calculated at 0.6 eV or less, with 1.5 eV or more for holes, were 0.5 eV too low on average. About a fifth of the library was added after this comparison: most of its magnets, ordered alloys and semimetals, every crystal of over 24 atoms, and those with Pr, Nd or a noble gas. Eleven electron barriers with those metals, seven of them Cr's, were then 0.77 eV off, or 0.43 without Cr on BN, which was 2.2 eV too low. Three more were stopped unfinished.", "properties": {"electron barrier": {"bar": "missed, with an error in a change of substrate of 0.63 eV, against a bar of 0.40 and 1.31 for predicting no change", "least_change_taken_as_resolved": "0.65 eV"}, "hole barrier": {"bar": "missed, with an error in a change of substrate of 0.80 eV, against a bar of 0.40 and 1.71 for predicting no change", "least_change_taken_as_resolved": "0.8 eV"}}, "failed": {"a barrier's change between two metals on one substrate": "an error of 0.44 eV, against a bar of 0.40 and 0.38 for predicting no change", "work of separation": "an error in a change of 1.04 J/m², against a bar of 0.45 and 0.54 for predicting no change"}}, "known_limit": "Against measurements of liquid metals on crystals with a gap, this method's works of separation did worse than predicting no change. They are those of ideal, clean faces, and can be many times the measured ones, above all on diamond, SiC and nitrides. Our DFT code often warns that a k-mesh, which is shifted off Γ, lacks the crystal's symmetry. For 107 bulk crystals with that warning, the HSE06 gaps were within 0.1 eV of VASP's. Its effect on the slabs is untested.", "warnings": ["Nothing tests how far the two crystals would react in time, or whether this interface could be grown. Other faces, endings or oxygen contents can give very different values."], "substrate": {"formula": "Rb2Se", "space_group": "Fm-3m", "lattice_lengths_A": [7.993, 7.993, 7.993], "face": "(110)", "cells_in_the_ending": 1, "outer_planes_before_relaxing": "Rb₂Se, Rb₂Se at 2.8 Å", "on_the_relaxed_bare_face": "each element's outermost atom lies at a depth of 0.0 Å for Rb and 0.2 Å for Se", "hse06_gap_eV": 2.63, "r2scan_rvv10_gap_without_spin_orbit_coupling_eV": 2.12, "spin_orbit_coupling_included": true, "bare_ionisation_energy_eV": 4.14, "bare_electron_affinity_eV": 1.51}, "film": {"formula": "PtSn", "space_group": "P6_3/mmc", "lattice_lengths_A": [4.128, 4.128, 5.466], "face": "(10-10)", "cells_in_the_ending": 1, "outer_planes_before_relaxing": "Sn, Pt₂ at 1.2 Å, Sn at 2.4 Å", "on_the_relaxed_bare_face": "each element's outermost atom lies at a depth of 0.0 Å for Sn and 1.2 Å for Pt", "note": "The lattice lengths are the unstrained crystal's, and the bare levels the strained film's.", "bare_work_function_eV": 4.52}, "fit": "2 cells of PtSn(10-10) on 1 of Rb₂Se(110), with [0001] along [1-10], in 45.2 Å² and 53 atoms; the film is strained by +3.4% and −3.2% in the plane and +0.5% along its normal", "values": {"electron_barrier_eV": 1.03, "hole_barrier_eV": 1.6, "work_of_separation_J_per_m2": 1.01, "shortest_distance_across_A": 2.6, "interface_dipole_eV": 1.98}, "standard_errors": {}, "definitions": {"electron_barrier_eV": "The substrate's conduction edge less the Fermi level.", "hole_barrier_eV": "The Fermi level less the substrate's valence edge.", "work_of_separation_J_per_m2": "The energy to part the interface into two relaxed slabs, with the film still strained.", "shortest_distance_across_A": "The shortest distance between an atom of the substrate and one of the film.", "interface_dipole_eV": "How far joining raises the film's levels against the substrate's, from where a common vacuum level puts them."}, "search": ["the learned potential PET-MAD, with D3's dispersion, relaxed 32 placings, and has a work of separation of 1.11 J/m² for this one", "Rb₂Se ends, before relaxing and in one cell of its face, in Rb₂Se, Rb₂Se at 2.8 Å", "PtSn ends, before relaxing and in one cell of its face, in Sn, Pt₂ at 1.2 Å, Sn at 2.4 Å"], "other_endings": [], "bonding": "shortest distance across 2.60 Å (Sn–Se, the film's atom first); contacts within 1.17 times their covalent radii and 0.7 Å of both atoms' shortest: Sn–Se 2.2 per nm² at 2.60 Å, Pt–Rb 8.9 per nm² at 3.55 Å, Sn–Rb 8.9 per nm² at 3.99 Å", "structure": {"cell_A": [[5.652, 0.0, 0.0], [0.0, 7.993, 0.0], [0.0, 0.0, 46.08]], "symbols": "Rb Rb Se Rb Rb Se Rb Rb Se Rb Rb Se Rb Rb Se Rb Rb Se Rb Rb Se Sn Pt Pt Sn Sn Pt Pt Sn Sn Pt Pt Sn Sn Pt Pt Sn Sn Pt Pt Sn Sn Pt Pt Sn Sn Pt Pt Sn Sn Pt Pt Sn", "substrate_atoms": 21, "positions_from_the_learned_potential_A": [[2.82, 1.88, 7.0], [2.82, 6.1, 7.0], [5.64, 7.99, 7.21], [5.65, 5.97, 9.91], [5.65, 2.02, 9.91], [2.82, 4.0, 9.76], [2.83, 2.0, 12.69], [2.83, 5.99, 12.69], [0.0, 0.0, 12.69], [0.0, 5.99, 15.51], [0.0, 2.0, 15.51], [2.83, 4.0, 15.51], [2.83, 2.0, 18.34], [2.83, 5.99, 18.34], [0.0, 0.0, 18.34], [5.65, 5.88, 21.08], [0.01, 2.09, 21.1], [2.82, 3.98, 21.18], [2.83, 2.02, 24.12], [2.84, 5.92, 24.12], [0.01, 7.97, 23.67], [2.84, 1.97, 39.08], [1.4, 3.96, 37.96], [4.27, 3.97, 37.96], [0.01, 5.97, 36.78], [2.83, 3.97, 35.66], [1.42, 1.97, 34.43], [4.25, 1.97, 34.43], [0.01, 3.97, 33.21], [2.83, 1.98, 32.09], [1.42, 3.97, 30.87], [4.24, 3.97, 30.87], [0.01, 5.97, 29.67], [2.83, 3.97, 28.52], [1.43, 2.0, 27.37], [4.24, 2.0, 27.37], [0.01, 3.97, 26.12], [2.84, 5.97, 39.08], [1.4, 7.96, 37.96], [4.27, 7.96, 37.96], [0.01, 1.97, 36.78], [2.83, 7.97, 35.66], [1.42, 5.97, 34.43], [4.25, 5.97, 34.43], [0.01, 7.97, 33.21], [2.83, 5.97, 32.09], [1.42, 7.97, 30.86], [4.24, 7.97, 30.86], [0.01, 1.98, 29.67], [2.83, 7.97, 28.5], [1.43, 5.94, 27.36], [4.24, 5.94, 27.37], [0.01, 7.97, 26.27]], "relaxed_positions_A": [[2.82, 1.88, 7.0], [2.82, 6.1, 7.0], [5.64, 7.99, 7.21], [5.65, 5.97, 9.91], [5.65, 2.02, 9.91], [2.82, 4.0, 9.76], [2.83, 2.0, 12.69], [2.83, 5.99, 12.69], [0.0, 0.0, 12.69], [0.0, 5.99, 15.51], [0.0, 2.0, 15.51], [2.83, 4.0, 15.51], [2.83, 2.0, 18.34], [2.83, 5.99, 18.34], [0.0, 0.0, 18.34], [5.65, 5.89, 21.08], [0.0, 2.09, 21.1], [2.83, 3.99, 21.16], [2.83, 2.02, 24.12], [2.83, 5.93, 24.12], [0.01, 7.97, 23.68], [2.84, 1.97, 39.09], [1.4, 3.96, 37.97], [4.27, 3.97, 37.97], [0.01, 5.96, 36.79], [2.83, 3.97, 35.67], [1.42, 1.97, 34.44], [4.25, 1.97, 34.44], [0.01, 3.97, 33.23], [2.83, 1.97, 32.1], [1.43, 3.97, 30.87], [4.23, 3.97, 30.88], [0.01, 5.96, 29.68], [2.83, 3.97, 28.48], [1.42, 1.99, 27.37], [4.25, 1.99, 27.37], [0.01, 3.97, 26.15], [2.84, 5.96, 39.09], [1.4, 7.96, 37.97], [4.27, 7.96, 37.97], [0.01, 1.97, 36.79], [2.83, 7.97, 35.67], [1.42, 5.97, 34.44], [4.25, 5.97, 34.44], [0.01, 7.97, 33.23], [2.83, 5.97, 32.1], [1.42, 7.97, 30.85], [4.25, 7.97, 30.85], [0.01, 1.99, 29.68], [2.83, 7.97, 28.48], [1.42, 5.95, 27.37], [4.25, 5.95, 27.37], [0.01, 7.97, 26.28]], "largest_force_eV_per_A": 0.037}, "run_times": ["structure search with the learned potential PET-MAD and D3 (53 atoms): 124 s on 16 vCPUs (AMD EPYC).", "r²SCAN+rVV10 potentials and edges of a bulk crystal in our DFT code (3 atoms): 5 s on 16 vCPUs (AMD EPYC).", "HSE06 band edges of a bulk crystal in our DFT code (3 atoms): 5 s on 16 vCPUs (AMD EPYC).", "r²SCAN+rVV10 relaxation of a slab in our DFT code, 3 runs (21 to 53 atoms): 26 to 179 s each on 16 vCPUs (Intel Xeon).", "r²SCAN+rVV10 single point of a slab in our DFT code, 3 runs (21 to 53 atoms): 32 to 117 s each on 16 vCPUs (Intel Xeon)."]}